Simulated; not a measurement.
{"film": "amorphous In–Al–Zn oxide (In:Al:Zn = 3:1:2)", "defect": "one H in an oxygen vacancy", "series": "Single H atoms in oxygen vacancies in amorphous In–Al–Zn oxide (In:Al:Zn = 3:1:2), from site to site", "method": "Plane-wave PAW DFT in our DFT code, at the one k-point (¼, ¼, ¼) and at the film's own fixed lattice. r²SCAN found the structures, with the middle of a smooth cutoff at 330 eV in the searches and then at 540 eV. HSE06, DD-PBE0 and HISS are single points at those structures, at 510 eV. DD-PBE0 has 1/ε∞ = 0.274 of exact exchange, by the film's calculated ε∞, and HISS is a double range-separated hybrid. An even number of electrons was relaxed without spin, and then tested for a lower magnetic state in r²SCAN, but in the hybrids only at saddles with a narrow gap. \"HSE06, relaxed\" is no single point, but has each structure converged again in HSE06. At each charge DFT relaxed starting structures about the site, and for a full shell that stayed there a learned potential proposed more. The lowest form at the site was taken, which needn't be the lowest in the cell. Where hops were searched, it then settled, step by step, into any lower minimum that it reaches with its electrons kept, either over less than 0.2 eV or, if that minimum is no hop away, by a way no higher than its lowest hop. Values are for the settled form unless they say otherwise. Only forms with the H on metal were searched, and a hydroxyl beside trapped electrons may lie lower, as one did by 1.1 eV in r²SCAN in a cell of amorphous SnO₂. Further electrons count as the defect's if a metal within 4.2 Å of the H has a good share of them, so their trap may be a new bond beside it. Some starts at −1 moved metals, an O or the H by 1 to 3 Å to make room for one, and how fast such a form arises is unknown. The learned potential followed up only the first round of those starts, and only where that gave a new or lower form. A hop moves an O or H by over 1.5 Å to another site, or changes what an H is bonded to. It keeps any trapped electrons at every minimum and saddle on its way, and in r²SCAN has a barrier back of at least 0.15 eV. Its barrier is r²SCAN's highest saddle over the start, with no zero-point energy or correction for images. Where it has several, those within 0.1 eV of that one were tested too, and some lower ones, as where its prefactor is large. Its rate adds the waiting time over any of them that lengthens the wait by a quarter or more in some method. An untested one may still be the slowest. A rate is along that one way, and counts no time in any minimum but the start. A hop's end may fall further. A single hop may be undone, so these aren't the activation energies of diffusion. Climbing-image nudged elastic bands (NEBs) ran towards the likeliest neighbouring minima. A saddle was sought at each hump, and any that converged was relaxed down both sides, until saddles, or NEBs with no hump, joined the two ends, or a few rounds had run. The lowest hops found are given, with each sort of end in turn. Rates are from harmonic transition-state theory with quantum modes and no thermal expansion, times Skodje and Truhlar's tunnelling factor for a parabolic barrier. A prefactor is one saddle's rate divided by exp(−barrier/kT), so it includes the zero-point energy, which the barrier leaves out. Every method's rate has r²SCAN's prefactor, in which any other mode within 15 cm⁻¹ of zero counts as 15. The modes are the whole cell's, at the lower cutoff. Structures and charges are r²SCAN's. A metal counts as bonded to O and to H within 2.65 and 2.45 Å for In, 2.35 and 2.2 Å for Al and 2.5 and 2.25 Å for Zn. A bond to O is broken or made if it passes that by 0.15 Å on both sides. Coordinates are in Å from the O, the vacant site, the H or the middle of two H.", "film's_making": "The film is modelled by 6 cubic and periodic cells of 154 atoms, with no surface and no hydrogen of their own. They're fully oxidised (In at +3, Al at +3, Zn at +2), so no cation dopes them, and they have no carriers. A learned potential cooled each from a melt, at 30 K/ps from 1,900 to 700 K, at no pressure. Its cations began mixed at random, and cells so small can't show whether they would separate. r²SCAN relaxed the cells to zero pressure, though a cube keeps a shear stress, mostly of 1 to 2 GPa, and aged them: it put a vacancy (neutral, and +2) or a proton at each O, or a hydride beside each metal atom, relaxed, undid that and relaxed again, and kept forms that were over 0.04 eV lower with no O–O or metal–metal bond. A wider search can still find lower ones. A sputtered or ALD film isn't made so, and its structure may differ.", "known_errors": "A random sample of defects was repeated, across some tens of amorphous oxides of In or Sn with various other cations. At the same structures, 55 r²SCAN barriers differed in VASP by 0.04 eV (root mean square; 5% of their mean). Against the RPA at the same structures, 227 barriers differed by 14% of their mean in r²SCAN, 8% in HSE06, 7% in DD-PBE0 and 18% in HISS (root mean squares). On average r²SCAN's were 7% lower, and HISS's 7% higher. The following tests are of the same methods in amorphous In–Ga–Zn oxides, and not in this film. At 34 sites r²SCAN's search was repeated with twice the effort and another seed. Of their 50 lowest barriers, 37 stayed within 0.05 eV. The rest moved by a median of 24%, and three several-fold, mostly as the defect began in another form. At the full cutoff and with opposite finite differences, 12 hops' r²SCAN prefactors moved by 0.08 of a decade (root mean square; 20%), but the harmonic approximation itself wasn't tested. Converged again in cells eight times as large, in r²SCAN at the lower cutoff, 61 barriers moved by 0.10 eV (root mean square; 12% of their mean), and most where the defect rearranges the film widely. Nine more had saddles whose filled level lay over r²SCAN's conduction edge or within 0.3 eV of it, and at least four of those ionised. Even with their electrons kept at the defect, the nine fell by 25% on average (17% in HSE06 at those structures), and two by over 75%.", "lab_check": "Nothing that this method gives for defects in this film has been checked against measurements. Against six measured amorphous oxides with Sn or Mg, HSE06's gaps were on average 31% too narrow, and HISS's and DD-PBE0's 12 and 15% off (root mean squares). What follows is of the same method in oxides of In, Ga and Zn alone. We found no measured barrier or rate that is known to be this defect's, so these values are unchecked. Models of films' anneals and transistors' drift that were built on like calculations have missed their tests against measurements.", "cell": {"atoms": "In33 Al11 Zn22 O88", "side_Å": 12.48, "film's_density_g/cm³": 5.88}, "site": "cell 1, site 124 (In3Zn), an O that was chosen at random, apart from its cell's others", "charges": [{"charge": "+1", "start": {"vacant_O_site_in_the_perfect_film": {"its_metals_(and_how_many_O_each_has)": "Zn at 1.97 Å (4 O), In at 2.18 Å (6 O), In at 2.25 Å (6 O), In at 2.25 Å (6 O)", "Bader_charge_e": -1.31, "electron's_potential_energy_over_the_mean_at_O_eV": 0.26}, "hydrogen_is": "H on metal", "hydrogen": [{"nearest_O_Å": 2.712, "its_metals": "Zn at 1.72 Å (3 O), In at 2.25 Å (5 O)", "Bader_charge_e": -0.5}]}, "search": "36 relaxations at neighbouring places, 12 NEBs and 10 saddles", "ionising": "It can give electrons to the conduction band, as it becomes a hydroxyl. In r²SCAN the lowest such way found has its top 1.51 eV over the start. That is only an upper bound, and has no rate, since the band lies well over its true edge at this k-point.", "hops": [{"hop": "H moves among the metals", "saddles_on_the_way": 1, "H_moves_Å": [3.18], "film's_change": {"furthest_move": "O by 1.39 Å", "move_over_0.5_Å": "3 O and 1 Zn", "bonds_broken": "2 In–O and 1 Zn–O", "bonds_made": "1 Al–O and 3 Zn–O"}, "saddle": {"its_unstable_mode_moves_most": "H", "hydrogen": [{"nearest_O_Å": 2.536, "its_metals": "In at 1.88 Å (4 O), In at 2.39 Å (5 O)", "Bader_charge_e": -0.44}], "atoms_within_3.5_Å_of_the_moving_H_xyz": "H 0.00 0.00 0.00; In -1.82 0.19 -0.43; In 0.10 1.94 1.38; O -1.07 2.28 -0.34; O -1.33 0.40 2.19; O -1.55 -1.76 -1.27; O 1.44 0.69 2.25; In 0.18 -0.98 2.80; Zn -0.82 -2.92 0.07; O 0.58 -2.62 1.43; O -1.53 0.79 -2.56; O 1.43 -0.87 -2.72; In -0.63 -0.99 -3.21", "imaginary_wavenumber_cm⁻¹": 135}, "end": {"hydrogen_is": "H on metal", "hydrogen": [{"nearest_O_Å": 2.392, "its_metals": "In at 1.80 Å (4 O), In at 2.31 Å (5 O)", "Bader_charge_e": -0.42}]}, "end_over_the_start_eV": {"r²SCAN": 1.0, "HSE06": 0.98, "DD-PBE0": 0.98, "HISS": 1.09, "HSE06, relaxed": 0.92}, "barrier_eV": {"r²SCAN": 1.35, "HSE06": 1.37, "DD-PBE0": 1.38, "HISS": 1.51, "HSE06, relaxed": 1.37}, "barrier's_range_across_methods": {"eV": 0.16, "percent_of_their_mean": 11}, "zero-point_change_eV": -0.01, "rates": {"100 °C": {"prefactor_THz": 1.5, "log10_of_the_rate_per_second": {"r²SCAN": -6.1, "HSE06": -6.3, "DD-PBE0": -6.5, "HISS": -8.2, "HSE06, relaxed": -6.3}, "range_in_decades": 2.2, "H's_rate_over_D's": 1.0}, "250 °C": {"prefactor_THz": 1.4, "log10_of_the_rate_per_second": {"r²SCAN": -0.9, "HSE06": -1.0, "DD-PBE0": -1.1, "HISS": -2.4, "HSE06, relaxed": -1.0}, "range_in_decades": 1.5, "H's_rate_over_D's": 1.0}, "400 °C": {"prefactor_THz": 1.4, "log10_of_the_rate_per_second": {"r²SCAN": 2.0, "HSE06": 1.9, "DD-PBE0": 1.8, "HISS": 0.8, "HSE06, relaxed": 1.9}, "range_in_decades": 1.2, "H's_rate_over_D's": 1.0}}}, {"hop": "from H on metal to a hydroxyl", "saddles_on_the_way": 1, "H_moves_Å": [2.94], "film's_change": {"furthest_move": "Zn by 0.64 Å", "move_over_0.5_Å": "1 Zn and 1 O", "bonds_broken": "1 In–O", "bonds_made": "1 In–O and 1 Zn–O"}, "saddle": {"its_unstable_mode_moves_most": "H", "hydrogen": [{"nearest_O_Å": 1.384, "next_O_Å": 2.82, "between_those_O_Å": 3.33, "nearest_O's_metals": "Al at 1.76 Å (4 O), In at 2.12 Å (6 O), Zn at 2.43 Å (4 O)", "its_metals": "Zn at 1.71 Å (4 O), In at 2.33 Å (5 O)", "Bader_charge_e": -0.04}], "atoms_within_3.5_Å_of_the_moving_H_xyz": "H 0.00 0.00 0.00; O 0.04 -1.30 -0.46; Zn 1.65 0.44 0.07; In -1.10 2.05 0.03; In -1.99 -1.30 -1.08; O -2.76 0.50 -0.31; Al 1.25 -2.42 -1.08; O 2.27 0.52 -1.97; O 2.25 2.40 0.06; O -1.97 1.82 1.95; O -0.11 3.04 -1.62; O -2.64 -2.01 1.08", "imaginary_wavenumber_cm⁻¹": 1370}, "end": {"hydrogen_is": "a hydroxyl", "hydrogen": [{"nearest_O_Å": 0.969, "next_O_Å": 2.56, "between_those_O_Å": 3.06, "nearest_O's_metals": "Al at 1.81 Å (4 O), In at 2.30 Å (6 O), Zn at 2.37 Å (4 O)", "Bader_charge_e": 0.59}], "trapped_electrons": {"of_the_highest_filled_level": "Zn with 4 O has 18% (and gains 0.40 e), In with 5 O has 18% (and gains 0.55 e)", "closest_of_those_metals": "Zn–In at 2.95 Å, against 3.40 in the perfect film"}}, "end_over_the_start_eV": {"r²SCAN": 0.66, "HSE06": 0.65, "DD-PBE0": 0.7, "HISS": 0.92, "HSE06, relaxed": 0.63}, "barrier_eV": {"r²SCAN": 1.6, "HSE06": 1.67, "DD-PBE0": 1.71, "HISS": 1.92, "HSE06, relaxed": 1.66}, "barrier's_range_across_methods": {"eV": 0.32, "percent_of_their_mean": 19}, "zero-point_change_eV": -0.06, "rates": {"100 °C": {"prefactor_THz": 500.0, "log10_of_the_rate_per_second": {"r²SCAN": -6.9, "HSE06": -7.9, "DD-PBE0": -8.4, "HISS": -11.3, "HSE06, relaxed": -7.7}, "range_in_decades": 4.3, "H's_rate_over_D's": 4.1}, "250 °C": {"prefactor_THz": 150.0, "log10_of_the_rate_per_second": {"r²SCAN": -1.2, "HSE06": -1.9, "DD-PBE0": -2.3, "HISS": -4.3, "HSE06, relaxed": -1.8}, "range_in_decades": 3.1, "H's_rate_over_D's": 2.1}, "400 °C": {"prefactor_THz": 110.0, "log10_of_the_rate_per_second": {"r²SCAN": 2.0, "HSE06": 1.5, "DD-PBE0": 1.2, "HISS": -0.4, "HSE06, relaxed": 1.6}, "range_in_decades": 2.4, "H's_rate_over_D's": 1.7}}}, {"hop": "H moves among the metals", "saddles_on_the_way": 1, "H_moves_Å": [4.71], "film's_change": {"furthest_move": "Zn by 0.91 Å", "move_over_0.5_Å": "2 Zn", "bonds_broken": "1 Zn–O", "bonds_made": "1 Zn–O"}, "saddle": {"its_unstable_mode_moves_most": "H", "hydrogen": [{"nearest_O_Å": 2.366, "its_metals": "Zn at 1.69 Å (4 O)", "Bader_charge_e": -0.39}], "atoms_within_3.5_Å_of_the_moving_H_xyz": "H 0.00 0.00 0.00; Zn -0.99 -1.32 0.37; O -2.19 -0.24 -0.87; O 0.35 -1.23 2.05; O 1.09 0.64 -2.41; In -2.26 1.62 0.04; In -1.00 0.47 -2.75; O -1.60 1.66 2.09; In -0.20 0.45 3.22; O 3.19 0.05 0.94; Zn 2.30 -1.01 2.27", "imaginary_wavenumber_cm⁻¹": 279}, "end": {"hydrogen_is": "H on metal", "hydrogen": [{"nearest_O_Å": 2.467, "its_metals": "Zn at 1.55 Å (3 O)", "Bader_charge_e": -0.37}]}, "end_over_the_start_eV": {"r²SCAN": 1.14, "HSE06": 1.2, "DD-PBE0": 1.22, "HISS": 1.3, "HSE06, relaxed": 1.19}, "barrier_eV": {"r²SCAN": 1.92, "HSE06": 2.02, "DD-PBE0": 2.04, "HISS": 2.22, "HSE06, relaxed": 2.0}, "barrier's_range_across_methods": {"eV": 0.3, "percent_of_their_mean": 15}, "zero-point_change_eV": -0.06, "rates": {"100 °C": {"prefactor_THz": 180.0, "log10_of_the_rate_per_second": {"r²SCAN": -11.7, "HSE06": -13.0, "DD-PBE0": -13.4, "HISS": -15.7, "HSE06, relaxed": -12.8}, "range_in_decades": 4.0, "H's_rate_over_D's": 1.4}, "250 °C": {"prefactor_THz": 150.0, "log10_of_the_rate_per_second": {"r²SCAN": -4.3, "HSE06": -5.3, "DD-PBE0": -5.5, "HISS": -7.2, "HSE06, relaxed": -5.1}, "range_in_decades": 2.9, "H's_rate_over_D's": 1.3}, "400 °C": {"prefactor_THz": 130.0, "log10_of_the_rate_per_second": {"r²SCAN": -0.2, "HSE06": -1.0, "DD-PBE0": -1.2, "HISS": -2.5, "HSE06, relaxed": -0.9}, "range_in_decades": 2.2, "H's_rate_over_D's": 1.3}}}]}], "note_on_the_runs": "A run of rough relaxations has up to four, with the time of all and the steps of the longest.", "run_times": ["rough r²SCAN relaxations of a search, in our DFT code, 9 runs (154 atoms): 372 to 689 s each on 4 vCPUs (AMD EPYC).", "rough r²SCAN bands, with their saddles and descents, in our DFT code, 12 runs (154 atoms): 192 to 2,335 s each on 4 vCPUs (AMD EPYC, Intel Xeon).", "r²SCAN saddle search and single point, in our DFT code, 4 runs (154 atoms): 181 to 215 s each on 8 vCPUs (AMD EPYC).", "single points in HSE06, DD-PBE0, HISS, with the search for lower states, in our DFT code, 6 runs (154 atoms): 36 to 97 s each on one H100.", "HSE06 saddle search and single point, in our DFT code, 3 runs (154 atoms): 27 to 28 s each on one H100.", "r²SCAN relaxation and single point, in our DFT code, 3 runs (154 atoms): 172 to 202 s each on 8 vCPUs (AMD EPYC).", "HSE06 relaxation and single point, in our DFT code, 3 runs (154 atoms): 23 to 24 s each on one H100.", "the whole cell's rough r²SCAN force constants, by finite differences, in our DFT code, 4 runs (154 atoms): 145 to 170 s each on one H100."]}